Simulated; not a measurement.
{"material": "amorphous Si₇₈Al₂₂ oxide", "family": "silicate, aluminate and oxynitride glasses", "design": {"Al": 22, "Mg": 0, "Sr": 0, "La": 0, "Y": 0, "Sc": 0, "Ta": 0, "Ti": 0, "nitrogen": 0}, "nominal_atomic_percent": {"Si": 26.99, "Al": 7.61, "O": 65.4}, "method": "One small cell of this glass, which a learned potential quenched from the melt. r²SCAN in the DFT code relaxed the atoms without spin, in a cell whose volume the potential had set, and HSE06 was run on the result. A gap lies between a cell's highest filled and lowest empty levels at Γ, so tail and defect states count. The formation energy is from the elements' crystals and O₂ and N₂ molecules, with no correction. The quench is many orders of magnitude faster than any real melt's, and the glass has no hydrogen or pores, so a deposited film may be denser or lighter. This composition may crystallise or unmix when it is really melted.", "check_against_measurements": "None of these values has been checked against measurements.", "atoms_in_the_cell": {"Al": 6, "O": 51, "Si": 21}, "shows_crystalline_order": false, "formation_energy_ev_per_atom": -2.932, "r2scan_gap_ev": 4.99, "hse06_gap_ev": 6.11, "relaxation": {"converged": true, "steps": 6, "energy_change_ev": -0.085, "largest_force_left_ev_per_angstrom": 0.018}, "structure_from_the_learned_potential": {"cubic_cell_side_angstrom": 10.477, "positions_angstrom": {"Al": [[1.534, 5.328, 9.926], [4.241, 4.892, 8.611], [2.757, 5.418, 5.837], [3.702, 9.711, 3.232], [4.651, 1.759, 0.948], [7.086, 3.604, 4.642]], "O": [[8.674, 9.049, 7.222], [9.332, 4.314, 8.959], [0.154, 8.797, 5.265], [5.203, 3.319, 0.467], [7.14, 5.269, 5.078], [0.657, 6.043, 8.618], [7.269, 9.269, 9.505], [8.585, 0.212, 0.786], [9.441, 3.122, 0.91], [0.885, 0.202, 0.476], [4.121, 5.746, 7.035], [1.717, 6.799, 5.903], [0.687, 6.927, 3.417], [4.674, 7.951, 5.718], [9.578, 1.88, 3.284], [3.202, 6.085, 9.619], [9.761, 1.609, 9.355], [4.648, 0.243, 4.197], [8.211, 7.752, 5.092], [3.995, 2.068, 2.525], [6.867, 8.824, 1.595], [8.305, 2.635, 5.386], [9.04, 6.254, 2.09], [0.39, 1.774, 5.593], [2.762, 8.902, 9.948], [9.072, 5.873, 6.801], [7.362, 4.935, 0.575], [2.63, 8.482, 4.165], [5.882, 5.003, 9.023], [1.759, 3.58, 9.782], [3.643, 5.892, 4.346], [7.915, 3.99, 2.916], [4.795, 7.534, 0.58], [7.417, 2.793, 9.638], [8.714, 7.034, 9.055], [8.823, 0.054, 5.064], [4.744, 8.163, 3.086], [5.845, 0.522, 0.61], [3.012, 1.972, 5.076], [4.599, 7.905, 8.397], [5.557, 2.823, 4.535], [3.913, 3.23, 8.429], [9.883, 9.374, 9.413], [3.121, 10.097, 1.703], [3.151, 1.246, 10.125], [6.413, 6.359, 2.473], [6.635, 6.906, 7.039], [1.901, 3.988, 6.162], [1.968, 1.776, 7.65], [1.025, 5.869, 1.009], [0.056, 4.348, 2.953]], "Si": [[2.428, 10.294, 0.289], [7.777, 6.417, 5.975], [5.766, 7.699, 1.842], [9.018, 2.983, 9.806], [8.593, 8.628, 8.779], [7.663, 5.441, 2.042], [9.89, 0.258, 10.268], [9.4, 1.574, 4.908], [1.185, 7.711, 4.721], [9.061, 9.042, 5.655], [0.142, 5.869, 2.328], [4.341, 1.85, 4.1], [2.621, 2.476, 8.981], [3.971, 7.433, 4.382], [9.425, 3.257, 2.499], [5.064, 7.139, 7.064], [7.106, 10.022, 0.492], [3.803, 7.649, 9.782], [6.41, 3.986, 10.138], [1.82, 2.385, 6.104], [9.578, 5.818, 8.351]]}}, "structure_relaxed_by_dft": {"cubic_cell_side_angstrom": 10.477, "positions_angstrom": {"Al": [[1.532, 5.314, 9.947], [4.26, 4.857, 8.591], [2.763, 5.389, 5.822], [3.678, 9.714, 3.229], [4.64, 1.787, 0.944], [7.07, 3.596, 4.671]], "O": [[8.653, 9.027, 7.203], [9.321, 4.354, 9.003], [0.173, 8.8, 5.308], [5.155, 3.343, 0.418], [7.141, 5.267, 5.113], [0.666, 6.065, 8.648], [7.264, 9.279, 9.507], [8.581, 0.219, 0.772], [9.46, 3.186, 0.935], [0.882, 0.187, 0.456], [4.145, 5.725, 7.016], [1.741, 6.785, 5.904], [0.664, 6.934, 3.442], [4.674, 7.916, 5.707], [9.575, 1.878, 3.28], [3.213, 6.059, 9.605], [9.775, 1.649, 9.385], [4.639, 0.248, 4.175], [8.254, 7.734, 5.067], [3.981, 2.08, 2.517], [6.845, 8.847, 1.593], [8.307, 2.632, 5.389], [9.052, 6.239, 2.061], [0.388, 1.775, 5.58], [2.768, 8.884, 9.924], [9.1, 5.9, 6.817], [7.314, 4.955, 0.576], [2.632, 8.471, 4.167], [5.91, 4.974, 8.97], [1.752, 3.573, 9.767], [3.632, 5.863, 4.317], [7.912, 4.001, 2.93], [4.794, 7.522, 0.576], [7.424, 2.785, 9.696], [8.721, 7.057, 9.073], [8.829, 0.048, 5.05], [4.726, 8.151, 3.087], [5.847, 0.555, 0.617], [3.001, 1.966, 5.068], [4.63, 7.88, 8.403], [5.538, 2.825, 4.536], [3.904, 3.207, 8.4], [9.873, 9.411, 9.367], [3.108, 10.07, 1.688], [3.144, 1.236, 10.117], [6.425, 6.378, 2.486], [6.66, 6.936, 7.036], [1.901, 3.976, 6.196], [1.942, 1.754, 7.653], [1.043, 5.866, 1.036], [0.066, 4.362, 3.012]], "Si": [[2.432, 10.278, 0.266], [7.804, 6.425, 5.979], [5.767, 7.704, 1.847], [9.019, 3.016, 9.84], [8.58, 8.64, 8.769], [7.664, 5.438, 2.036], [9.884, 0.271, 10.251], [9.401, 1.576, 4.904], [1.186, 7.707, 4.749], [9.067, 9.04, 5.646], [0.148, 5.864, 2.347], [4.327, 1.853, 4.087], [2.607, 2.469, 8.96], [3.96, 7.401, 4.371], [9.439, 3.278, 2.53], [5.081, 7.121, 7.055], [7.096, 10.043, 0.48], [3.806, 7.626, 9.77], [6.4, 3.981, 10.127], [1.819, 2.369, 6.107], [9.587, 5.843, 8.376]]}}, "run_times": ["a learned potential's quench at 7 K/ps in LAMMPS, 4 melts to a run, 4 runs (399 to 401 atoms): 3,013 to 4,747 s each on 4 vCPUs (AMD EPYC).", "a learned potential's quench of 6 small cells in LAMMPS (81 atoms): 221 s on 4 vCPUs (AMD EPYC).", "r²SCAN relaxation, 6 runs (78 to 81 atoms): 23 to 43 s each on 16 vCPUs (AMD EPYC).", "r²SCAN single point, 6 runs (78 to 81 atoms): 6 to 9 s each on 16 vCPUs (AMD EPYC).", "HSE06 single point, 6 runs (78 to 81 atoms): 12 to 26 s each on 16 vCPUs (AMD EPYC)."]}